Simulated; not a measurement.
{"material": "Cmcm DyCl₃(021) on P4₂/mnm NiF₂(101)", "family": "junctions of semiconductors and insulators", "design": {"substrate": "NiF2", "film": "DyCl3", "fit": 1}, "method": "One abrupt interface between two stoichiometric slabs in vacuum, at 0 K, with the film strained to the substrate. Indices are on the axes of each space group's standard setting. Each crystal was relaxed beforehand in r²SCAN+rVV10 in VASP. The learned potential PET-MAD ranked its faces and endings, and with D3 chose the arrangement, and but for magnetic metals and some other magnets set the film's thinning and inner displacements and each slab's far face, which DFT holds as they are. r²SCAN+rVV10 in our DFT code (PAW, 480 eV, dipole correction) relaxed up to 6 Å on each side of the interface, and the same atoms of each slab alone, for up to three pairs of endings. The values are those of the pair with the highest work of separation less the cost of its two cuts, which is the potential's less what the bare slabs gain in DFT. Band edges are those of the unstrained bulk crystals in HSE06, plus any spin–orbit shift from r²SCAN in VASP, lined up by the atoms' potentials in each slab's middle, and followed to the interface along any field there.", "check_against_measurements": {"summary": "The valence offsets were compared with published measurements on 103 pairs, whatever face was measured, and the conduction offsets on 40, many of them derived from measured gaps. They were 0.91 and 0.93 eV off (root mean square). Half of the valence offsets were within 0.38 eV, but 19 missed by over 1 eV, and the worst by 3.9 eV. Sorted afterwards, those with a face that is said to be made neutral by a partly filled plane, or with a warning of a field, did no better than predicting no change, and those with a gap of over 6 eV were about 1.2 eV off. The work and the dipole are unchecked. About a fifth of the library was added after this comparison: most of its magnets, ordered alloys and semimetals, every crystal of over 24 atoms, and those with Pr, Nd or a noble gas.", "properties": {"valence offset": {"bar": "missed, with a mean error in a change of 0.92 eV, against a bar of 0.35 and 1.76 for predicting no change", "least_change_taken_as_resolved": "0.95 eV"}, "conduction offset": {"bar": "missed, with a mean error in a change of 0.70 eV, against a bar of 0.35 and 1.42 for predicting no change", "least_change_taken_as_resolved": "0.95 eV"}}}, "known_limit": "Where our DFT code holds a lanthanide's 4f shell in the core, it uses pslibrary's PAW files with an added f projector. That projector was set by agreement with VASP, so a repeat in VASP isn't wholly independent.", "warnings": ["HSE06 can miss a magnet's gap by over 1 eV. It makes those of iron(III)'s and chromium(III)'s oxides too wide, and those of manganese(II)'s compounds too narrow.", "The 4f electrons of Dy are held in the core, as for a trivalent atom, by pslibrary's PAW files with an added f projector that was set by agreement with VASP.", "Nothing tests how far the two crystals would react in time, or whether this interface could be grown. Other faces, endings or oxygen contents can give very different values."], "caution": "Some of these results are doubtful; see the notes after them.", "substrate": {"formula": "NiF2", "space_group": "P4_2/mnm", "lattice_lengths_A": [4.618, 4.618, 3.058], "face": "(101)", "cells_in_the_ending": 1, "outer_planes_before_relaxing": "F₂, Ni₂ at 0.8 Å, F₂ at 1.5 Å, F₂ at 2.5 Å", "on_the_relaxed_bare_face": "each element's outermost atom lies at a depth of 0.0 Å for F and 0.8 Å for Ni", "space_group_note": "The group is that without the spins. The cell was relaxed in a magnetic order of lower symmetry.", "hse06_gap_eV": 5.99, "r2scan_rvv10_gap_without_spin_orbit_coupling_eV": 3.04, "spin_orbit_coupling_included": false, "bare_ionisation_energy_eV": 8.79, "bare_electron_affinity_eV": 2.8}, "film": {"formula": "DyCl3", "space_group": "Cmcm", "lattice_lengths_A": [3.777, 11.799, 8.463], "face": "(021)", "cells_in_the_ending": 1, "outer_planes_before_relaxing": "Cl, DyCl at 1.9 Å, Cl at 2.7 Å", "on_the_relaxed_bare_face": "each element's outermost atom lies at a depth of 0.0 Å for Cl and 1.8 Å for Dy", "note": "The lattice lengths are the unstrained crystal's, and the bare levels the strained film's.", "hse06_gap_eV": 4.78, "r2scan_rvv10_gap_without_spin_orbit_coupling_eV": 3.98, "spin_orbit_coupling_included": true, "bare_ionisation_energy_eV": 8.43, "bare_electron_affinity_eV": 3.65}, "fit": "2 cells of DyCl₃(021) on 3 of NiF₂(101), with [100] along [1-1-1], in 76.7 Å² and 208 atoms; the film is strained by +3.2% and −4.6% in the plane and +1.5% along its normal", "values": {"valence_offset_eV": -0.07, "conduction_offset_eV": -1.28, "work_of_separation_J_per_m2": 0.45, "shortest_distance_across_A": 2.25, "interface_dipole_eV": -0.44, "alignment": "between types I and II, as the two valence edges are nearly level"}, "standard_errors": {}, "definitions": {"valence_offset_eV": "The film's valence edge less the substrate's.", "conduction_offset_eV": "The film's conduction edge less the substrate's.", "work_of_separation_J_per_m2": "The energy to part the interface into two relaxed slabs, with the film still strained.", "shortest_distance_across_A": "The shortest distance between an atom of the substrate and one of the film.", "interface_dipole_eV": "How far joining raises the film's levels against the substrate's, from where a common vacuum level puts them."}, "search": ["the learned potential PET-MAD, with D3's dispersion, relaxed 32 placings of 2 pairs of endings, and has a work of separation of 0.26 J/m² for this one", "NiF₂ ends, before relaxing and in one cell of its face, in F₂, Ni₂ at 0.8 Å, F₂ at 1.5 Å, F₂ at 2.5 Å", "DyCl₃ ends, before relaxing and in one cell of its face, in Cl, DyCl at 1.9 Å, Cl at 2.7 Å", "the potential has no spin, and was given Mg in place of Ni and Y in place of Dy"], "other_endings": ["in the same DFT with DyCl₃ ending in Cl, DyCl at 1.6 Å, Cl at 2.1 Å, which ranks 0.17 J/m² behind: valence offset +0.25 eV, conduction offset −0.96 eV, dipole −0.05 eV and work of separation 0.27 J/m², with a bare ionisation energy of 8.50 eV for DyCl₃ and Cl–Ni nearest across (its joined cell's furthest atom, of Dy, moved 0.71 Å)"], "bonding": "shortest distance across 2.25 Å (Dy–F, the film's atom first); contacts within 1.17 times their covalent radii and 0.7 Å of both atoms' shortest: Dy–F 2.6 per nm² at 2.25–2.31 Å, Cl–Ni 5.2 per nm² at 2.34–2.57 Å", "magnetism": ["bulk NiF₂ is antiferromagnetic, with 1.7 µB on Ni, which came lowest from 7 collinear starts in VASP's r²SCAN before it was relaxed, by 14 meV for each magnetic atom; longer and non-collinear orders weren't tried, and the real crystal's may differ", "in our DFT code's spheres, which differ from VASP's, its magnetic atoms nearest the interface have 1.7 µB on Ni, against 1.7 µB on Ni at the bare face; inside the slab they have 1.7 µB on Ni", "NiF₂'s cells are counted as magnetic ones, and its slab's moments needn't cancel", "with spins started as in the bulk, the joined cell has 0.0 µB, and its parts 0.0"], "moments_of_the_structures_atoms_bohr_magnetons": [-0.0, 0.0, 1.65, -1.65, -0.03, 0.03, -0.05, 0.05, 1.69, -1.69, -0.04, 0.04, -0.04, 0.04, 1.7, -1.7, -0.04, 0.04, -0.04, 0.04, 1.7, -1.7, -0.04, 0.04, -0.04, 0.04, 1.7, -1.7, -0.04, 0.04, -0.04, 0.03, 1.7, -1.7, -0.04, 0.03, -0.04, 0.03, 1.7, -1.7, -0.04, 0.05, -0.03, 0.04, 1.66, -1.67, -0.0, -0.0, -0.0, 0.0, 1.66, -1.66, -0.03, 0.03, -0.05, 0.05, 1.69, -1.69, -0.04, 0.04, -0.04, 0.04, 1.7, -1.7, -0.04, 0.04, -0.04, 0.04, 1.7, -1.7, -0.04, 0.04, -0.04, 0.04, 1.7, -1.7, -0.04, 0.04, -0.04, 0.04, 1.7, -1.7, -0.04, 0.04, -0.03, 0.04, 1.7, -1.7, -0.04, 0.04, -0.05, 0.04, 1.67, -1.69, -0.0, -0.01, -0.0, 0.0, 1.65, -1.65, -0.03, 0.03, -0.05, 0.05, 1.69, -1.69, -0.04, 0.04, -0.04, 0.04, 1.7, -1.7, -0.04, 0.04, -0.04, 0.04, 1.7, -1.7, -0.04, 0.04, -0.04, 0.04, 1.7, -1.7, -0.04, 0.04, -0.04, 0.04, 1.7, -1.7, -0.04, 0.04, -0.04, 0.04, 1.7, -1.69, -0.05, 0.04, -0.03, 0.04, 1.66, -1.66, 0.01, 0.0, -0.0, 0.0, -0.0, -0.0, 0.0, 0.0, 0.0, -0.0, -0.0, -0.0, -0.0, 0.0, -0.0, -0.0, -0.0, 0.0, 0.0, -0.0, -0.0, -0.0, -0.0, -0.0, 0.0, 0.0, -0.0, 0.0, -0.0, -0.0, -0.0, 0.0, 0.03, -0.04, 0.0, 0.0, 0.0, 0.0, 0.0, -0.0, -0.0, 0.0, 0.0, -0.0, -0.0, 0.0, -0.0, -0.0, -0.0, -0.0, 0.0, 0.0, 0.0, -0.0, 0.0, -0.0, -0.0, -0.0, -0.0, -0.0, -0.0, 0.0, -0.0, -0.0, -0.03, 0.04], "structure": {"cell_A": [[4.618, 5.539, 0.0], [-9.237, 5.539, 0.0], [0.0, 0.0, 53.76]], "symbols": "F F Ni Ni F F F F Ni Ni F F F F Ni Ni F F F F Ni Ni F F F F Ni Ni F F F F Ni Ni F F F F Ni Ni F F F F Ni Ni F F F F Ni Ni F F F F Ni Ni F F F F Ni Ni F F F F Ni Ni F F F F Ni Ni F F F F Ni Ni F F F F Ni Ni F F F F Ni Ni F F F F Ni Ni F F F F Ni Ni F F F F Ni Ni F F F F Ni Ni F F F F Ni Ni F F F F Ni Ni F F F F Ni Ni F F F F Ni Ni F F Cl Cl Dy Cl Cl Dy Cl Cl Cl Cl Dy Cl Cl Dy Cl Cl Cl Cl Dy Cl Cl Dy Cl Cl Cl Cl Dy Cl Cl Dy Cl Cl Cl Cl Dy Cl Cl Dy Cl Cl Cl Cl Dy Cl Cl Dy Cl Cl Cl Cl Dy Cl Cl Dy Cl Cl Cl Cl Dy Cl Cl Dy Cl Cl", "substrate_atoms": 144, "positions_from_the_learned_potential_A": [[-7.87, 5.07, 6.59], [-3.68, 7.84, 6.59], [0.13, 6.31, 7.37], [-2.44, 9.08, 7.37], [-1.4, 7.44, 8.03], [-5.53, 4.67, 8.03], [-3.23, 8.94, 9.15], [-3.7, 6.17, 9.15], [-4.64, 4.57, 9.86], [-2.29, 7.34, 9.85], [-1.4, 5.74, 10.62], [-0.91, 8.51, 10.62], [-3.22, 7.27, 11.62], [-3.71, 10.04, 11.62], [-4.62, 2.9, 12.39], [-2.31, 5.67, 12.39], [-6.02, 4.07, 13.16], [-0.91, 6.84, 13.16], [-3.22, 5.59, 14.17], [-3.71, 8.36, 14.17], [-0.0, 6.75, 14.94], [-2.31, 9.52, 14.94], [-1.4, 7.92, 15.71], [-5.53, 5.15, 15.71], [-3.22, 9.44, 16.72], [-3.71, 6.67, 16.72], [-4.62, 5.06, 17.49], [-2.31, 7.83, 17.49], [-1.4, 6.23, 18.26], [-5.53, 3.46, 18.26], [-3.22, 7.75, 19.27], [-3.71, 10.52, 19.27], [-4.62, 3.38, 20.04], [-2.31, 6.15, 20.04], [-6.02, 4.54, 20.81], [-0.89, 7.29, 20.76], [-3.21, 6.1, 21.82], [-3.74, 8.88, 21.83], [-0.0, 7.23, 22.53], [-6.92, 4.49, 22.59], [-1.47, 8.36, 23.22], [-0.86, 5.57, 23.21], [-3.14, 9.95, 24.44], [-3.75, 7.24, 24.46], [-4.59, 5.56, 25.1], [-2.08, 8.29, 25.08], [-1.39, 6.66, 25.79], [-5.24, 3.89, 25.59], [1.37, 5.07, 6.59], [0.94, 2.3, 6.59], [-4.49, 6.31, 7.37], [2.18, 3.54, 7.37], [-6.01, 7.44, 8.03], [3.71, 4.67, 8.03], [1.39, 3.4, 9.15], [-8.32, 6.17, 9.15], [-4.64, 10.11, 9.86], [-6.9, 7.34, 9.85], [-6.02, 5.74, 10.62], [-5.53, 8.51, 10.62], [1.4, 1.74, 11.62], [0.91, 4.5, 11.62], [-4.62, 8.44, 12.39], [-6.93, 5.67, 12.39], [3.22, 4.07, 13.16], [-5.53, 6.84, 13.16], [-7.84, 5.59, 14.17], [0.91, 2.82, 14.17], [-4.62, 6.75, 14.94], [2.31, 3.98, 14.94], [-6.02, 7.92, 15.71], [3.71, 5.15, 15.71], [1.4, 3.9, 16.72], [0.91, 1.13, 16.72], [-4.62, 10.6, 17.49], [-6.93, 7.83, 17.49], [-6.02, 6.23, 18.26], [-5.53, 9.0, 18.26], [1.4, 2.21, 19.27], [0.91, 4.98, 19.27], [-4.62, 8.91, 20.04], [-6.93, 6.15, 20.04], [3.19, 4.51, 20.78], [-5.52, 7.31, 20.82], [-7.79, 6.1, 21.83], [0.89, 3.3, 21.82], [-4.6, 7.26, 22.59], [2.3, 4.44, 22.57], [-6.05, 8.37, 23.38], [-5.5, 5.66, 23.34], [1.46, 4.39, 24.43], [0.83, 1.62, 24.38], [4.5, 5.49, 25.02], [-6.94, 8.25, 25.14], [-6.32, 6.52, 25.98], [-5.24, 9.25, 25.93], [-3.25, 5.07, 6.59], [-3.68, 2.3, 6.59], [0.13, 0.77, 7.37], [-2.44, 3.54, 7.37], [-1.4, 1.9, 8.03], [-0.91, 4.67, 8.03], [-3.23, 3.4, 9.15], [0.92, 6.17, 9.15], [-0.02, 4.57, 9.86], [-2.29, 1.8, 9.85], [3.22, 5.74, 10.62], [-0.91, 2.97, 10.62], [1.4, 7.27, 11.62], [-3.71, 4.5, 11.62], [-0.0, 2.9, 12.39], [2.31, 5.67, 12.39], [-1.4, 4.07, 13.16], [-0.91, 1.3, 13.16], [1.4, 5.59, 14.17], [-3.71, 2.82, 14.17], [-0.0, 1.21, 14.94], [-2.31, 3.98, 14.94], [-1.4, 2.38, 15.71], [-0.91, 5.15, 15.71], [-3.22, 3.9, 16.72], [0.91, 6.67, 16.72], [0.0, 5.06, 17.49], [-2.31, 2.29, 17.49], [3.22, 6.23, 18.26], [-0.91, 3.46, 18.26], [-3.22, 2.21, 19.27], [-3.71, 4.98, 19.27], [0.0, 3.38, 20.04], [2.31, 6.15, 20.04], [-1.43, 4.52, 20.76], [-0.88, 1.75, 20.77], [1.44, 6.08, 21.82], [-3.74, 3.32, 21.8], [0.0, 1.67, 22.54], [-2.32, 4.46, 22.52], [-1.45, 2.81, 23.19], [3.81, 5.52, 23.2], [-3.1, 4.47, 24.33], [0.78, 7.2, 24.34], [-0.15, 5.45, 25.02], [-2.27, 2.72, 24.97], [2.94, 6.54, 25.47], [-0.93, 3.85, 25.75], [-0.34, 5.41, 47.17], [-2.56, 7.26, 45.65], [-2.17, 4.58, 45.4], [-5.76, 7.6, 44.63], [-0.08, 5.19, 43.89], [-3.78, 8.29, 43.07], [-3.36, 5.59, 42.91], [3.22, 4.66, 42.46], [-5.34, 7.26, 41.1], [-1.07, 3.58, 40.67], [1.64, 3.64, 40.5], [-1.96, 6.72, 39.7], [-5.61, 9.86, 38.94], [-2.28, 4.63, 38.14], [0.43, 4.7, 37.97], [-4.53, 6.55, 37.54], [-1.55, 6.38, 36.19], [-6.51, 8.24, 35.76], [-3.8, 8.3, 35.59], [-0.47, 3.07, 34.79], [-4.12, 6.22, 34.03], [1.52, 3.75, 33.23], [-5.01, 9.36, 33.06], [-0.72, 5.63, 32.68], [-0.1, 2.76, 31.25], [-2.65, 7.29, 30.78], [-2.31, 4.65, 30.71], [-5.91, 7.75, 30.2], [-0.48, 5.46, 29.02], [-4.84, 9.13, 28.21], [-4.12, 6.38, 27.67], [1.8, 3.21, 27.61], [-2.65, 2.64, 47.17], [-4.86, 4.49, 45.65], [0.14, 7.35, 45.4], [-3.45, 10.37, 44.63], [-2.39, 2.42, 43.89], [-6.09, 5.53, 43.07], [-1.05, 8.36, 42.91], [0.91, 1.89, 42.46], [-3.03, 10.03, 41.1], [1.24, 6.35, 40.67], [-0.67, 0.87, 40.5], [-4.27, 3.95, 39.7], [-7.91, 7.09, 38.94], [0.03, 7.4, 38.14], [-1.88, 1.93, 37.97], [-2.22, 9.32, 37.54], [-3.86, 3.61, 36.19], [-8.82, 5.47, 35.76], [-6.11, 5.53, 35.59], [1.84, 5.84, 34.79], [-1.81, 8.98, 34.03], [-0.79, 0.98, 33.23], [-7.32, 6.59, 33.06], [-3.09, 2.93, 32.66], [2.21, 5.54, 31.24], [-5.01, 4.53, 30.57], [-0.0, 7.39, 30.74], [-3.69, 10.52, 30.21], [-2.77, 2.66, 29.01], [-6.7, 6.08, 28.3], [-2.28, 9.03, 27.66], [0.04, 0.59, 27.46]], "relaxed_positions_A": [[-7.87, 5.07, 6.59], [-3.68, 7.84, 6.59], [0.13, 6.31, 7.37], [-2.44, 9.08, 7.37], [-1.4, 7.44, 8.03], [-5.53, 4.67, 8.03], [-3.23, 8.94, 9.15], [-3.7, 6.17, 9.15], [-4.64, 4.57, 9.86], [-2.29, 7.34, 9.85], [-1.4, 5.74, 10.62], [-0.91, 8.51, 10.62], [-3.22, 7.27, 11.62], [-3.71, 10.04, 11.62], [-4.62, 2.9, 12.39], [-2.31, 5.67, 12.39], [-6.02, 4.07, 13.16], [-0.91, 6.84, 13.16], [-3.22, 5.59, 14.17], [-3.71, 8.36, 14.17], [0.0, 6.75, 14.94], [-2.31, 9.52, 14.94], [-1.4, 7.92, 15.71], [-5.53, 5.15, 15.71], [-3.22, 9.44, 16.72], [-3.71, 6.67, 16.72], [-4.62, 5.06, 17.49], [-2.31, 7.83, 17.49], [-1.4, 6.23, 18.26], [-5.53, 3.46, 18.26], [-3.22, 7.75, 19.27], [-3.71, 10.52, 19.27], [-4.62, 3.38, 20.04], [-2.31, 6.15, 20.04], [-6.04, 4.53, 20.82], [-0.87, 7.28, 20.77], [-3.19, 6.14, 21.84], [-3.76, 8.9, 21.86], [-0.01, 7.23, 22.56], [-6.92, 4.49, 22.63], [-1.51, 8.32, 23.27], [-0.82, 5.55, 23.24], [-3.11, 10.01, 24.5], [-3.77, 7.29, 24.51], [-4.59, 5.6, 25.17], [-2.12, 8.34, 25.16], [-1.41, 6.65, 25.8], [-5.16, 3.85, 25.61], [1.37, 5.07, 6.59], [0.94, 2.3, 6.59], [-4.49, 6.31, 7.37], [2.18, 3.54, 7.37], [-6.01, 7.44, 8.03], [3.71, 4.67, 8.03], [1.39, 3.4, 9.15], [-8.32, 6.17, 9.15], [-4.64, 10.11, 9.86], [-6.9, 7.34, 9.85], [-6.02, 5.74, 10.62], [-5.53, 8.51, 10.62], [1.4, 1.74, 11.62], [0.91, 4.5, 11.62], [-4.62, 8.44, 12.39], [-6.93, 5.67, 12.39], [3.22, 4.07, 13.16], [-5.53, 6.84, 13.16], [-7.84, 5.59, 14.17], [0.91, 2.82, 14.17], [-4.62, 6.75, 14.94], [2.31, 3.98, 14.94], [-6.02, 7.92, 15.71], [3.71, 5.15, 15.71], [1.4, 3.9, 16.72], [0.91, 1.13, 16.72], [-4.62, 10.6, 17.49], [-6.93, 7.83, 17.49], [-6.02, 6.23, 18.26], [-5.53, 9.0, 18.26], [1.4, 2.21, 19.27], [0.91, 4.98, 19.27], [-4.62, 8.91, 20.04], [-6.93, 6.15, 20.04], [3.18, 4.51, 20.8], [-5.51, 7.31, 20.83], [-7.77, 6.12, 21.86], [0.87, 3.32, 21.84], [-4.61, 7.27, 22.64], [2.31, 4.44, 22.61], [-6.11, 8.32, 23.41], [-5.46, 5.62, 23.37], [1.47, 4.39, 24.45], [0.8, 1.68, 24.44], [4.51, 5.55, 25.1], [-6.94, 8.28, 25.23], [-6.34, 6.47, 26.0], [-5.24, 9.22, 25.93], [-3.25, 5.07, 6.59], [-3.68, 2.3, 6.59], [0.13, 0.77, 7.37], [-2.44, 3.54, 7.37], [-1.4, 1.9, 8.03], [-0.91, 4.67, 8.03], [-3.23, 3.4, 9.15], [0.92, 6.17, 9.15], [-0.02, 4.57, 9.86], [-2.29, 1.8, 9.85], [3.22, 5.74, 10.62], [-0.91, 2.97, 10.62], [1.4, 7.27, 11.62], [-3.71, 4.5, 11.62], [0.0, 2.9, 12.39], [2.31, 5.67, 12.39], [-1.4, 4.07, 13.16], [-0.91, 1.3, 13.16], [1.4, 5.59, 14.17], [-3.71, 2.82, 14.17], [0.0, 1.21, 14.94], [-2.31, 3.98, 14.94], [-1.4, 2.38, 15.71], [-0.91, 5.15, 15.71], [-3.22, 3.9, 16.72], [0.91, 6.67, 16.72], [0.0, 5.06, 17.49], [-2.31, 2.29, 17.49], [3.22, 6.23, 18.26], [-0.91, 3.46, 18.26], [-3.22, 2.21, 19.27], [-3.71, 4.98, 19.27], [0.0, 3.38, 20.04], [2.31, 6.15, 20.04], [-1.44, 4.51, 20.77], [-0.87, 1.74, 20.79], [1.45, 6.08, 21.85], [-3.78, 3.35, 21.84], [0.01, 1.68, 22.58], [-2.32, 4.48, 22.56], [-1.48, 2.8, 23.23], [3.85, 5.5, 23.24], [-3.08, 4.53, 24.39], [0.77, 7.22, 24.38], [-0.1, 5.48, 25.07], [-2.31, 2.77, 25.02], [2.9, 6.56, 25.51], [-0.9, 3.86, 25.78], [-0.38, 5.43, 47.12], [-2.59, 7.28, 45.61], [-2.2, 4.6, 45.35], [-5.8, 7.63, 44.58], [-0.12, 5.21, 43.84], [-3.81, 8.32, 43.02], [-3.39, 5.61, 42.86], [3.18, 4.68, 42.41], [-5.38, 7.28, 41.05], [-1.1, 3.6, 40.62], [1.6, 3.66, 40.45], [-2.0, 6.74, 39.65], [-5.64, 9.88, 38.89], [-2.31, 4.65, 38.1], [0.39, 4.72, 37.92], [-4.57, 6.57, 37.49], [-1.58, 6.4, 36.14], [-6.54, 8.26, 35.71], [-3.83, 8.32, 35.54], [-0.51, 3.09, 34.74], [-4.15, 6.24, 33.98], [1.49, 3.77, 33.18], [-5.05, 9.38, 33.01], [-0.72, 5.63, 32.64], [-0.12, 2.77, 31.2], [-2.64, 7.27, 30.73], [-2.3, 4.63, 30.66], [-5.93, 7.72, 30.13], [-0.46, 5.45, 28.98], [-4.82, 9.06, 28.13], [-4.09, 6.29, 27.6], [1.78, 3.15, 27.53], [-2.69, 2.66, 47.12], [-4.9, 4.51, 45.61], [0.11, 7.37, 45.35], [-3.49, 10.39, 44.58], [-2.43, 2.44, 43.84], [-6.12, 5.55, 43.02], [-1.08, 8.38, 42.86], [0.87, 1.91, 42.41], [-3.07, 10.05, 41.05], [1.21, 6.37, 40.62], [-0.7, 0.89, 40.45], [-4.31, 3.97, 39.65], [-7.95, 7.11, 38.89], [-0.0, 7.42, 38.1], [-1.92, 1.95, 37.92], [-2.26, 9.34, 37.49], [-3.89, 3.63, 36.14], [-8.85, 5.49, 35.71], [-6.14, 5.55, 35.54], [1.8, 5.86, 34.74], [-1.84, 9.01, 33.98], [-0.82, 1.0, 33.18], [-7.36, 6.61, 33.01], [-3.09, 2.93, 32.62], [2.19, 5.54, 31.2], [-5.01, 4.52, 30.52], [0.0, 7.38, 30.69], [-3.7, 10.49, 30.12], [-2.76, 2.65, 28.97], [-6.68, 6.02, 28.23], [-2.26, 8.94, 27.6], [0.05, 0.52, 27.39]], "largest_force_eV_per_A": 0.075}, "notes_on_the_results": {"warnings": ["The joined cell has rearranged, moving an atom of Cl in DyCl₃ by 2.6 Å, and another search could end elsewhere."]}, "run_times": ["structure search with the learned potential PET-MAD and D3 (208 atoms): 673 s on 16 vCPUs (AMD EPYC).", "r²SCAN+rVV10 potentials and edges of a bulk crystal in our DFT code, 2 runs (6 to 8 atoms): 6 to 7 s each on 16 vCPUs (AMD EPYC).", "HSE06 band edges of a bulk crystal in our DFT code (6 atoms): 16 s on 16 vCPUs (Intel Xeon).", "HSE06 band edges of a bulk crystal in our DFT code (8 atoms): 21 s on 16 vCPUs (AMD EPYC).", "r²SCAN+rVV10 relaxation of a slab in our DFT code, 5 runs (64 to 208 atoms): 35 to 1,872 s each on 16 vCPUs (AMD EPYC, Intel Xeon).", "r²SCAN+rVV10 single point of a slab in our DFT code, 2 runs (208 atoms): 424 to 488 s each on 60 vCPUs (AMD EPYC, Intel Xeon).", "r²SCAN+rVV10 single point of a slab in our DFT code, 3 runs (64 to 144 atoms): 29 to 170 s each on 16 vCPUs (AMD EPYC, Intel Xeon)."]}